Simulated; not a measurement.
{"property": "how strain changes a point defect's energies", "host": "4H-SiC", "formula": "SiC", "defect": "Be on a site of Si paired with vanadium on a site of Si", "symbol": "Be_Si–V_Si", "method": "Plane-wave PAW DFT, in a supercell of 400 sites with one k-point at Γ, Gaussian smearing of 0.01 eV and no symmetry, at 0 K and without vibrations, dispersion or spin–orbit coupling. Each charge starts from its own lowest site, structure and spin, which a search of many sites, rebonded shapes and random moves had found in r²SCAN and HSE06, without strain and with an older build. HSE06 relaxed the atoms to 0.005 eV/Å without strain, and to 0.01 at each strain of the series. DD-r²SCAN and r²SCAN each moved the atoms again, without strain. Each method has its own lattice and elastic constants, and its cutoff's middle is 390 eV in HSE06, 450 eV in DD-r²SCAN and 450 eV in r²SCAN. DD-r²SCAN is a dielectric-dependent global hybrid on r²SCAN, whose 15.1% of exact exchange is the inverse of r²SCAN's optical permittivity. G₀W₀ gives only the slope of the host's gap, on r²SCAN's orbitals and lattice and among 6×6×2 k-points. Each relaxed cell was searched for lower electronic states, with an open shell's net spin held. A strained one starts from the unstrained structure and magnetic order, so another form may come lower under strain. Dipoles come from the stress less the perfect supercell's, averaged over the defect's own symmetry. Charged formation energies have Kumagai and Oba's correction, with r²SCAN's static permittivity and its slope in the strain. Their dipoles take the band edge's own slope, in place of the program's estimated offset.", "known_error": "Against measurements, and as a share of their mean size, HSE06 missed the volumes of 12 dopants in Si, Ge, GaAs and diamond by 20% on average, the pressure shifts of 16 levels in Si, Ge, GaAs and InP by 19%, and the traceless dipoles of 6 defects in Si and diamond by 26%, with every clear sign right. Most of those levels' shifts are largely the band's own. No other host was checked, and so no oxide or nitride.", "definitions": "Strain and stress are positive in tension. The conventional cell's a lies along x and its b in the plane of x and y, and tensors are listed as xx, yy, zz, yz, xz and xy. The elastic dipole is minus the formation energy's slope in the strain, with the atoms' chemical potentials fixed. The relaxation volume is that energy's slope in the pressure, where 1 Å³ is 6.24 meV/GPa. It's the crystal's change of volume at a fixed number of sites. An atom's listed neighbours are only its nearest, and may leave out bonds that are over about a tenth longer. A charged defect's values depend on where its electrons go, and have the Fermi level tied to the valence band's top unless they name the conduction band. Where a strain splits either edge, dipoles and slopes take its mean, while the series takes the highest valence state and the lowest conduction one. Under biaxial strain the crystal is a film on the named plane with a free face, and under uniaxial stress a bar along the named direction with free sides, both by linear elasticity. Slopes are for the printed orientation under each equivalent plane or direction. The series takes at each sign the one that lowers the energy most, as if the defect could turn. Each charge is oriented and turned by itself, so the difference of two charges' printed slopes needn't be a level's. The values hold only for the printed form and its copies under the host's symmetry. Any form on an unlike site or along an unlike bond (basal instead of along c, or the reverse) wasn't strained, though it can lie close in energy and have slopes of the other sign.", "notes": [], "host_crystal": {"space_group": "P6_3mc", "a_b_c_Å": {"HSE06": [3.073, 3.073, 10.056], "DD-r²SCAN": [3.069, 3.069, 10.048], "r²SCAN": [3.078, 3.078, 10.077]}, "volume_per_atom_Å3": {"HSE06": 10.28, "DD-r²SCAN": 10.25, "r²SCAN": 10.33}, "bulk_modulus_GPa": {"HSE06": 233, "DD-r²SCAN": 235, "r²SCAN": 227}, "elastic_constants_in_HSE06_GPa": {"C11": 528, "C12": 115, "C13": 58, "C33": 577, "C44": 171, "C66": 207}, "band_gap_eV": {"HSE06": 3.15, "DD-r²SCAN": 3.51, "r²SCAN": 2.61}, "gap_under_pressure_meV_per_GPa": {"HSE06": 2.4, "DD-r²SCAN": 3.0, "r²SCAN": 2.2, "G₀W₀": 4.4}, "dipole_to_add_per_unit_charge_for_the_conduction_band_in_HSE06_eV": [-2.6, -2.6, 6.7, 0.0, 0.0, 0.0]}, "states": [{"charge": 0, "net_spin_μB": 1, "structure_in_HSE06": {"point_group_within_0.04_Å": "1", "in_words": "One V has 4 C at 1.84 to 1.96 Å, and lies on a site of Si, which in the perfect crystal has 4 neighbours at a mean 1.88 Å. One Be has 3 C at 1.80 to 1.89 Å, and lies 0.22 Å from a site of Si, which in the perfect crystal has 4 neighbours at a mean 1.89 Å. The largest moments, in μB, are 0.44 on C.", "nearest_atoms_Å": ["V -0.75 -0.33 1.19", "Be 0.75 0.33 -1.18", "C 2.30 -0.33 -1.85", "C -0.78 -0.34 -1.85", "C 0.79 0.56 0.69", "C -0.76 -2.17 0.64", "C -2.35 0.58 0.65", "C -0.77 -0.34 3.15", "C 0.77 2.45 -1.91"]}, "Bader_charges_and_volumes_in_HSE06": "V +1.73 e and 8.2 Å³; Be +1.65 e and 2.0 Å³; the perfect host's C -2.87 e and 16.3 Å³; the perfect host's Si +2.87 e and 4.3 Å³", "elastic_dipole_eV": {"HSE06": [3.9, 2.0, -0.3, 0.6, 0.9, -0.5], "DD-r²SCAN": [4.4, 2.9, 0.0, 0.5, 0.9, -0.5], "r²SCAN": [4.5, 1.5, -0.2, 0.6, 0.8, -0.4]}, "relaxation_volume_Å3": {"HSE06": 1.3, "DD-r²SCAN": 1.6, "r²SCAN": 1.3}, "slopes_of_the_formation_energy": {"meV_per_%_of_biaxial_strain": {"(0 0 1)": {"HSE06": -60, "DD-r²SCAN": -72, "r²SCAN": -60}}, "meV_per_%_of_strain_under_uniaxial_stress": {"[1 0 0]": {"HSE06": -35, "DD-r²SCAN": -38, "r²SCAN": -42}, "[1 1 0]": {"HSE06": -13, "DD-r²SCAN": -19, "r²SCAN": -11}, "[0 1 0]": {"HSE06": -23, "DD-r²SCAN": -30, "r²SCAN": -19}}}}, {"charge": -1, "net_spin_μB": 0, "structure_in_HSE06": {"point_group_within_0.1_Å": "m", "in_words": "One Be has 3 C at 1.86 Å and 1 C at 2.06 Å, and lies on a site of Si, which in the perfect crystal has 4 neighbours at a mean 1.89 Å. One V has 4 C at 1.81 to 1.99 Å, and lies on a site of Si, which in the perfect crystal has 4 neighbours at a mean 1.88 Å.", "nearest_atoms_Å": ["Be -0.75 0.43 -1.23", "V 0.75 -0.43 1.23", "C -0.78 0.45 0.82", "C -2.29 -0.45 -1.77", "C -0.75 2.21 -1.77", "C 0.80 -0.46 -1.76", "C 0.76 -2.29 0.72", "C 2.37 0.49 0.72", "C 0.78 -0.45 3.22"]}, "Bader_charges_and_volumes_in_HSE06": "Be +1.66 e and 1.9 Å³; V +1.72 e and 8.2 Å³", "elastic_dipole_eV": {"HSE06": [0.9, 2.5, -0.1, 0.7, -1.1, 1.4], "DD-r²SCAN": [1.3, 2.9, 0.4, 0.6, -1.1, 1.4], "r²SCAN": [1.3, 2.8, 0.1, 0.6, -1.0, 1.3]}, "relaxation_volume_Å3": {"HSE06": 0.8, "DD-r²SCAN": 1.0, "r²SCAN": 1.0}, "relaxation_volume_with_the_Fermi_level_at_the_conduction_band_Å3": {"HSE06": 0.4, "DD-r²SCAN": 0.6, "r²SCAN": 0.6}, "slopes_of_the_formation_energy": {"meV_per_%_of_biaxial_strain": {"(0 0 1)": {"HSE06": -35, "DD-r²SCAN": -41, "r²SCAN": -41}}, "meV_per_%_of_strain_under_uniaxial_stress": {"[1 0 0], [0 1 0]": {"HSE06": -4, "DD-r²SCAN": -7, "r²SCAN": -8}, "[1 1 0]": {"HSE06": -33, "DD-r²SCAN": -36, "r²SCAN": -34}}}}, {"charge": -2, "net_spin_μB": 1, "structure_in_HSE06": {"point_group_within_0.04_Å": "m", "in_words": "One Be has 4 C at 1.88 to 1.96 Å, and lies on a site of Si, which in the perfect crystal has 4 neighbours at a mean 1.89 Å. One V has 4 C at 1.85 to 2.09 Å, and lies 0.22 Å from a site of Si, which in the perfect crystal has 4 neighbours at a mean 1.88 Å. The largest moments, in μB, are 0.98 on V.", "nearest_atoms_Å": ["Be -0.74 0.43 -1.17", "V 0.74 -0.43 1.17", "C -0.83 0.48 0.79", "C -2.27 -0.47 -1.76", "C -0.73 2.21 -1.76", "C 0.83 -0.48 -1.73", "C 0.80 -2.36 0.71", "C 2.44 0.48 0.71", "C 0.79 -0.45 3.26"]}, "Bader_charges_and_volumes_in_HSE06": "Be +1.65 e and 1.9 Å³; V +1.65 e and 8.6 Å³", "elastic_dipole_eV": {"HSE06": [3.8, 4.3, 4.5, 1.1, -1.9, 0.4], "DD-r²SCAN": [4.3, 4.7, 4.9, 1.1, -1.9, 0.3], "r²SCAN": [3.7, 4.1, 4.5, 1.1, -1.9, 0.3]}, "relaxation_volume_Å3": {"HSE06": 2.9, "DD-r²SCAN": 3.2, "r²SCAN": 2.9}, "relaxation_volume_with_the_Fermi_level_at_the_conduction_band_Å3": {"HSE06": 2.2, "DD-r²SCAN": 2.2, "r²SCAN": 2.2}, "slopes_of_the_formation_energy": {"meV_per_%_of_biaxial_strain": {"(0 0 1)": {"HSE06": -72, "DD-r²SCAN": -82, "r²SCAN": -70}}, "meV_per_%_of_strain_under_uniaxial_stress": {"[1 0 0], [0 1 0]": {"HSE06": -26, "DD-r²SCAN": -30, "r²SCAN": -26}, "[1 1 0]": {"HSE06": -34, "DD-r²SCAN": -37, "r²SCAN": -33}}}}], "levels": [{"transition": "(0/-1)", "above_the_valence_band_eV": {"HSE06": 0.63, "DD-r²SCAN": 0.81, "r²SCAN": 0.36}, "growth_of_its_distance_from_the_valence_band_meV_per_GPa": {"HSE06": -3, "DD-r²SCAN": -4, "r²SCAN": -2}, "growth_of_its_distance_from_the_conduction_band_meV_per_GPa": {"HSE06": 6, "DD-r²SCAN": 7, "r²SCAN": 4}}, {"transition": "(-1/-2)", "above_the_valence_band_eV": {"HSE06": 1.98, "DD-r²SCAN": 2.12, "r²SCAN": 1.84}, "growth_of_its_distance_from_the_valence_band_meV_per_GPa": {"HSE06": 13, "DD-r²SCAN": 13, "r²SCAN": 12}, "growth_of_its_distance_from_the_conduction_band_meV_per_GPa": {"HSE06": -11, "DD-r²SCAN": -10, "r²SCAN": -10}}], "agreement_of_the_methods": "Each of the defect's volumes and slopes has 3 methods. Of the 16 that aren't close to zero, they agree on every sign, and their range is a median 15% of the largest size. They agree on the order of the charges' volumes.", "series_in_HSE06": {"hydrostatic_pressure": {"volume_change_%": [-1.5, 0.0, 1.5], "pressure_GPa": [3.6, 0.0, -3.38], "band_gap_eV": [3.154, 3.146, 3.137], "charge_0": {"change_in_formation_energy_meV": [25, 0, -31], "mean_distance_from_V_to_its_4_nearest_C_Å": [1.904, 1.912, 1.92], "mean_distance_from_Be_to_its_3_nearest_C_Å": [1.825, 1.835, 1.845]}, "charge_-1": {"change_in_formation_energy_meV": [14, 0, -20], "mean_distance_from_Be_to_its_4_nearest_C_Å": [1.894, 1.909, 1.926], "mean_distance_from_V_to_its_4_nearest_C_Å": [1.907, 1.915, 1.923]}, "charge_-2": {"change_in_formation_energy_meV": [61, 0, -65], "mean_distance_from_Be_to_its_4_nearest_C_Å": [1.887, 1.901, 1.916], "mean_distance_from_V_to_its_3_nearest_C_Å": [1.93, 1.938, 1.947]}, "(0/-1)_above_the_valence_band_eV": [0.622, 0.633, 0.644], "(-1/-2)_above_the_valence_band_eV": [2.029, 1.982, 1.936]}, "biaxial_strain_on_(0 0 1)": {"strain_%": [-2.0, -1.0, 0.0, 1.0, 2.0], "stress_GPa": [-13.71, -6.58, 0.0, 6.06, 11.62], "volume_change_per_unit_strain": 1.8, "band_gap_eV": [2.986, 3.073, 3.146, 3.145, 3.042], "rise_of_the_valence_top_beyond_its_mean_slope_meV": [14, 3, 0, 62, 158], "charge_0": {"change_in_formation_energy_meV": [49, 43, 0, -77, -183], "mean_distance_from_V_to_its_4_nearest_C_Å": [1.89, 1.901, 1.912, 1.924, 1.936], "mean_distance_from_Be_to_its_3_nearest_C_Å": [1.818, 1.826, 1.835, 1.842, 1.85]}, "charge_-1": {"change_in_formation_energy_meV": [8, 20, 0, -106, -263], "mean_distance_from_Be_to_its_4_nearest_C_Å": [1.874, 1.892, 1.909, 1.926, 1.943], "mean_distance_from_V_to_its_4_nearest_C_Å": [1.891, 1.903, 1.915, 1.928, 1.941]}, "charge_-2": {"change_in_formation_energy_meV": [74, 56, 0, -205, -493], "mean_distance_from_Be_to_its_4_nearest_C_Å": [1.867, 1.884, 1.901, 1.918, 1.936], "mean_distance_from_V_to_its_3_nearest_C_Å": [1.909, 1.923, 1.938, 1.954, 1.97]}, "(0/-1)_above_the_valence_band_eV": [0.592, 0.61, 0.633, 0.603, 0.553], "(-1/-2)_above_the_valence_band_eV": [2.048, 2.018, 1.982, 1.883, 1.752]}, "uniaxial_stress_along_[1 0 0]_unless_another_is_named": {"strain_%": [-1.0, 0.0, 1.0], "stress_GPa": [-5.12, 0.0, 4.87], "volume_change_per_unit_strain": 0.71, "band_gap_eV": [3.04, 3.146, 3.068], "rise_of_the_valence_top_beyond_its_mean_slope_meV": [55, 0, 50], "charge_0": {"direction": ["[1 1 0]", null, "[1 0 0]"], "change_in_formation_energy_meV": [-1, 0, -40], "mean_distance_from_V_to_its_4_nearest_C_Å": [1.908, 1.912, 1.917], "mean_distance_from_Be_to_its_3_nearest_C_Å": [1.835, 1.835, 1.845]}, "charge_-1": {"direction": ["[1 0 0]", null, "[1 1 0]"], "change_in_formation_energy_meV": [-57, 0, -88], "mean_distance_from_Be_to_its_4_nearest_C_Å": [1.903, 1.909, 1.917], "mean_distance_from_V_to_its_4_nearest_C_Å": [1.91, 1.915, 1.921]}, "charge_-2": {"direction": ["[1 0 0]", null, "[1 1 0]"], "change_in_formation_energy_meV": [-89, 0, -139], "mean_distance_from_Be_to_its_4_nearest_C_Å": [1.895, 1.901, 1.908], "mean_distance_from_V_to_its_3_nearest_C_Å": [1.932, 1.938, 1.944]}, "(0/-1)_above_the_valence_band_eV": [0.577, 0.633, 0.585], "(-1/-2)_above_the_valence_band_eV": [1.95, 1.982, 1.932]}}, "run_times": ["HSE06 relaxation and search for lower states of the perfect supercell, in the DFT code (400 atoms): 36 s on one H200.", "HSE06 relaxation and search for lower states, in the DFT code, 3 runs (400 atoms): 40 to 51 s each on one H100.", "HSE06 relaxations and searches for lower states under strain of the perfect supercell, in the DFT code, 3 runs (400 atoms): 63 to 113 s each on one H200.", "HSE06 relaxations and searches for lower states under strain of the perfect supercell, in the DFT code (400 atoms): 61 s on one H100.", "HSE06 relaxations and searches for lower states under strain, in the DFT code, 3 runs (400 atoms): 238 to 356 s each on one H100.", "DD-r²SCAN relaxation and search for lower states of the perfect supercell, in the DFT code (400 atoms): 45 s on one H100.", "DD-r²SCAN relaxation and search for lower states, in the DFT code, 3 runs (400 atoms): 49 to 79 s each on one H100.", "r²SCAN relaxation and search for lower states of the perfect supercell, in the DFT code (400 atoms): 122 s on 16 vCPUs (AMD EPYC).", "r²SCAN relaxation and search for lower states, in the DFT code, 3 runs (400 atoms): 380 to 413 s each on 16 vCPUs (AMD EPYC 9755, Intel Xeon 6975P-C)."]}